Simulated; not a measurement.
{"material": "amorphous Si₅₆Al₄₄ oxynitride with 39% N", "family": "silicate, aluminate and oxynitride glasses", "design": {"Al": 44, "Mg": 0, "Sr": 0, "La": 0, "Y": 0, "Sc": 0, "Ta": 0, "Ti": 0, "nitrogen": 39}, "nominal_atomic_percent": {"Si": 22.49, "Al": 17.67, "O": 36.5, "N": 23.33}, "method": "One small cell of this glass, which a learned potential quenched from the melt. r²SCAN in the DFT code relaxed the atoms without spin, in a cell whose volume the potential had set, and HSE06 was run on the result. A gap lies between a cell's highest filled and lowest empty levels at Γ, so tail and defect states count. The formation energy is from the elements' crystals and O₂ and N₂ molecules, with no correction. The quench is many orders of magnitude faster than any real melt's, and the glass has no hydrogen or pores, so a deposited film may be denser or lighter. This composition may crystallise, unmix or lose nitrogen when it is really melted.", "check_against_measurements": "None of these values has been checked against measurements.", "atoms_in_the_cell": {"Al": 13, "N": 19, "O": 29, "Si": 19}, "shows_crystalline_order": false, "formation_energy_ev_per_atom": -2.184, "r2scan_gap_ev": 3.404, "hse06_gap_ev": 4.31, "relaxation": {"converged": true, "steps": 5, "energy_change_ev": -0.119, "largest_force_left_ev_per_angstrom": 0.025}, "structure_from_the_learned_potential": {"cubic_cell_side_angstrom": 9.91, "positions_angstrom": {"Al": [[1.567, 4.295, 5.313], [6.843, 3.297, 4.051], [7.682, 1.007, 8.469], [0.935, 8.383, 5.365], [3.115, 2.361, 0.233], [1.707, 1.226, 4.96], [5.765, 5.483, 3.427], [0.162, 1.604, 0.249], [5.149, 7.766, 1.732], [6.819, 0.671, 5.553], [1.23, 6.722, 2.524], [7.538, 3.471, 0.609], [3.693, 7.639, 4.313]], "N": [[5.562, 4.711, 6.962], [1.817, 5.548, 1.153], [3.189, 1.527, 3.826], [5.12, 7.935, 9.811], [1.106, 8.485, 1.742], [4.98, 3.779, 4.156], [6.068, 0.841, 9.563], [8.027, 6.402, 7.12], [1.849, 9.828, 6.48], [3.947, 5.496, 9.312], [4.071, 9.136, 5.26], [7.666, 8.951, 8.578], [7.29, 4.173, 2.419], [9.744, 8.384, 6.834], [3.716, 3.46, 1.582], [4.217, 2.786, 8.69], [0.716, 2.665, 5.44], [9.171, 1.221, 7.295], [8.522, 3.981, 6.901]], "O": [[4.059, 0.282, 7.857], [6.433, 4.181, 9.426], [0.684, 0.06, 9.189], [9.753, 5.786, 3.167], [4.438, 6.081, 2.078], [9.897, 1.033, 1.879], [0.406, 5.286, 8.637], [0.729, 9.803, 4.188], [4.597, 6.202, 4.764], [8.228, 6.639, 1.368], [0.639, 5.632, 6.016], [6.42, 7.15, 3.046], [8.718, 8.73, 3.097], [2.669, 0.685, 0.598], [9.252, 4.356, 0.89], [5.855, 0.876, 4.086], [6.793, 8.9, 1.379], [7.048, 4.972, 4.843], [1.932, 7.353, 4.191], [3.654, 7.647, 7.355], [8.427, 2.106, 9.775], [4.228, 8.781, 2.876], [7.857, 2.142, 5.036], [6.316, 1.491, 7.103], [2.502, 7.972, 9.515], [2.34, 4.208, 3.727], [3.064, 4.406, 6.231], [7.253, 8.942, 5.909], [1.317, 2.999, 9.88]], "Si": [[4.481, 4.729, 5.607], [8.059, 8.145, 7.104], [5.116, 1.411, 8.31], [3.481, 5.1, 1.076], [9.126, 2.536, 6.18], [0.386, 9.86, 7.474], [4.35, 0.265, 3.94], [8.628, 5.246, 2.176], [0.824, 4.626, 0.141], [9.5, 5.41, 7.216], [3.43, 9.194, 6.791], [5.029, 4.305, 8.592], [0.168, 9.558, 2.654], [3.528, 3.173, 3.291], [6.362, 9.085, 9.647], [3.853, 7.218, 8.942], [7.675, 7.862, 2.266], [7.189, 5.038, 6.499], [1.849, 9.205, 0.384]]}}, "structure_relaxed_by_dft": {"cubic_cell_side_angstrom": 9.91, "positions_angstrom": {"Al": [[1.574, 4.292, 5.307], [6.854, 3.302, 4.056], [7.664, 0.984, 8.455], [0.96, 8.38, 5.389], [3.138, 2.352, 0.228], [1.716, 1.241, 4.961], [5.757, 5.501, 3.447], [0.164, 1.627, 0.253], [5.137, 7.787, 1.724], [6.842, 0.653, 5.548], [1.228, 6.722, 2.522], [7.527, 3.451, 0.59], [3.714, 7.648, 4.339]], "N": [[5.571, 4.708, 6.967], [1.819, 5.543, 1.166], [3.209, 1.541, 3.835], [5.075, 7.956, 9.801], [1.11, 8.49, 1.753], [4.988, 3.785, 4.145], [6.064, 0.867, 9.581], [8.036, 6.397, 7.116], [1.848, 9.845, 6.486], [3.952, 5.498, 9.324], [4.084, 9.147, 5.285], [7.622, 8.956, 8.555], [7.286, 4.178, 2.409], [9.749, 8.383, 6.844], [3.737, 3.465, 1.573], [4.202, 2.78, 8.66], [0.717, 2.675, 5.437], [9.144, 1.204, 7.274], [8.534, 3.98, 6.903]], "O": [[4.077, 0.23, 7.903], [6.419, 4.177, 9.435], [0.673, 0.07, 9.197], [9.752, 5.787, 3.16], [4.403, 6.102, 2.102], [0.003, 1.049, 1.885], [0.431, 5.288, 8.621], [0.736, 9.795, 4.195], [4.603, 6.197, 4.787], [8.237, 6.653, 1.363], [0.646, 5.621, 6.011], [6.424, 7.15, 3.035], [8.715, 8.748, 3.08], [2.674, 0.677, 0.598], [9.244, 4.371, 0.868], [5.871, 0.862, 4.072], [6.76, 8.882, 1.377], [7.073, 4.976, 4.842], [1.947, 7.349, 4.19], [3.638, 7.634, 7.347], [8.434, 2.099, 9.757], [4.224, 8.787, 2.895], [7.854, 2.148, 5.045], [6.296, 1.447, 7.102], [2.461, 7.963, 9.498], [2.342, 4.201, 3.721], [3.068, 4.378, 6.229], [7.274, 8.92, 5.887], [1.328, 3.012, 9.888]], "Si": [[4.481, 4.71, 5.624], [8.062, 8.135, 7.105], [5.109, 1.4, 8.311], [3.485, 5.107, 1.077], [9.138, 2.533, 6.185], [0.379, 9.865, 7.474], [4.358, 0.271, 3.966], [8.631, 5.251, 2.158], [0.825, 4.639, 0.13], [9.503, 5.41, 7.207], [3.428, 9.196, 6.81], [5.024, 4.297, 8.591], [0.176, 9.57, 2.661], [3.53, 3.185, 3.283], [6.332, 9.097, 9.636], [3.82, 7.216, 8.936], [7.671, 7.872, 2.254], [7.201, 5.029, 6.507], [1.839, 9.203, 0.383]]}}, "run_times": ["a learned potential's quench at 7 K/ps in LAMMPS, 4 melts to a run, 4 runs (398 to 401 atoms): 6,037 to 6,148 s each on 4 vCPUs (AMD EPYC).", "a learned potential's quench of 6 small cells in LAMMPS (82 atoms): 255 s on 4 vCPUs (AMD EPYC).", "r²SCAN relaxation, 6 runs (77 to 82 atoms): 12 to 40 s each on 16 vCPUs (AMD EPYC, Intel Xeon).", "r²SCAN single point, 6 runs (77 to 82 atoms): 5 to 12 s each on 16 vCPUs (AMD EPYC, Intel Xeon).", "HSE06 single point, 6 runs (77 to 82 atoms): 11 to 30 s each on 16 vCPUs (AMD EPYC, Intel Xeon)."]}